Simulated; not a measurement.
{"property": "segregation of a dopant, solute or vacancy to a planar fault", "host": "ZnO", "host_structure": "wurtzite", "fault": "I1 stacking fault on (0 0 0 1)", "guest": "Se on a site of O, neutral", "series": ["Guests on sites of O at the I1 stacking fault on (0 0 0 1) in wurtzite ZnO"], "definition": "A segregation energy is that of the cell with the guest at a site, less that with it at the reference, 11.4 Å from the fault's middle. A negative one means that the fault binds the guest. The record is for this charge alone, which needn't be the stable one.", "method": "r²SCAN, with plane waves and PAW, in a fixed periodic cell of 216 sites, in which the faults lie 23 Å apart and the guest 11.2 Å from its images. The learned potential PET-MAD, which knows no charge, relaxed 24 starts, with the guest or its neighbours pushed off each site. r²SCAN relaxed every atom, from each ideal site, shaken and without symmetry. The plane waves faded out smoothly about a cutoff of 540 eV, with Gaussian smearing of 0.01 eV, and energies are taken to zero width. The k-mesh was 2×2×1, shifted off Γ. The DFT code's search for lower electronic states ran on each final structure, and included magnetic ones. HSE06 and PBEsol repeated the main sites as single points on r²SCAN's structures, at 510 and 510 eV. The structures were scaled by 0.999 for PBEsol, which brings the pure host to that functional's own volume. There is no spin–orbit coupling, and no vibration or temperature. Neighbours are listed out to 2.40 Å, or to 1.22 times the nearest one's distance if that is more.", "known_errors": "No segregation energy has been checked against a measurement. Wider or longer cells moved ten guests' energies by 0.003 eV (3%) on average, and at most by 0.019. A search with about three times the starts, and harder shakes, changed one of 32 cases drawn at random by over 0.01 eV: an interstitial H, by 0.08. None of those guests had a lone pair.", "segregation_energy_on_the_site_nearest_the_fault's_middle_eV": {"r2SCAN": -0.058, "HSE06": -0.075, "PBEsol": -0.047}, "agreement": "The methods agree on the sign. They span 0.028, or 47% of their mean size.", "lowest_site_near_the_fault": {"height_ang": -1.62, "segregation_energy_eV": {"r2SCAN": -0.068, "HSE06": -0.072, "PBEsol": -0.057}}, "sites": [{"height_ang": 0.99, "segregation_energy_eV": {"r2SCAN": -0.058, "HSE06": -0.075, "PBEsol": -0.047}, "r2SCAN": {"without_the_guest": {"stacking": "cubic", "neighbours_ang": "3 Zn at 1.971, 1 Zn at 1.983", "bader_charge_e": -1.29}, "neighbours_ang": "3 Zn at 2.331, 1 Zn at 2.352", "move_off_the_site_ang": 0.05, "bader_charge_e": -0.88, "gap_on_a_mesh_that_misses_the_band_edges_eV": 1.82}}, {"height_ang": -1.62, "segregation_energy_eV": {"r2SCAN": -0.068, "HSE06": -0.072, "PBEsol": -0.057}, "r2SCAN": {"without_the_guest": {"stacking": "hexagonal", "neighbours_ang": "3 Zn at 1.971, 1 Zn at 1.978", "bader_charge_e": -1.29}, "neighbours_ang": "3 Zn at 2.331, 1 Zn at 2.351", "move_off_the_site_ang": 0.01, "bader_charge_e": -0.87, "gap_on_a_mesh_that_misses_the_band_edges_eV": 1.79}}, {"height_ang": 3.6, "segregation_energy_eV": {"r2SCAN": 0.009}, "r2SCAN": {"without_the_guest": {"stacking": "hexagonal", "neighbours_ang": "3 Zn at 1.971, 1 Zn at 1.978", "bader_charge_e": -1.29}, "neighbours_ang": "3 Zn at 2.331, 1 Zn at 2.344", "move_off_the_site_ang": 0.02, "bader_charge_e": -0.88, "gap_on_a_mesh_that_misses_the_band_edges_eV": 1.84}}, {"height_ang": -4.23, "segregation_energy_eV": {"r2SCAN": 0.003}, "r2SCAN": {"without_the_guest": {"stacking": "hexagonal", "neighbours_ang": "3 Zn at 1.971, 1 Zn at 1.978", "bader_charge_e": -1.29}, "neighbours_ang": "3 Zn at 2.330, 1 Zn at 2.350", "move_off_the_site_ang": 0.04, "bader_charge_e": -0.88, "gap_on_a_mesh_that_misses_the_band_edges_eV": 1.76}}, {"height_ang": -9.44, "segregation_energy_eV": {"r2SCAN": 0.0}, "r2SCAN": {"without_the_guest": {"stacking": "hexagonal", "neighbours_ang": "3 Zn at 1.971, 1 Zn at 1.978", "bader_charge_e": -1.29}, "neighbours_ang": "3 Zn at 2.331, 1 Zn at 2.350", "move_off_the_site_ang": 0.04, "bader_charge_e": -0.88, "gap_on_a_mesh_that_misses_the_band_edges_eV": 1.78}}, {"height_ang": 11.42, "role": "the reference", "stands_at_eV": 0.0, "r2SCAN": {"without_the_guest": {"stacking": "hexagonal", "neighbours_ang": "3 Zn at 1.971, 1 Zn at 1.978", "bader_charge_e": -1.29}, "neighbours_ang": "3 Zn at 2.331, 1 Zn at 2.350", "move_off_the_site_ang": 0.04, "bader_charge_e": -0.88, "gap_on_a_mesh_that_misses_the_band_edges_eV": 1.8}}], "change_in_the_fault's_energy_for_each_percent_of_those_sites_mJ_per_m2": {"about": "It's an estimate for dilute guests spread at random, with no segregation. One part sums the energies on the 4 atomic planes of O nearest the fault, and is uncertain by about 0.4, from the reference alone. The other is from the clean fault's energies in the DFT code under biaxial strains of ±2%, as each per cent changes the lattice by +0.217%, taken as alike along all axes.", "r2SCAN": -0.6, "its_parts": {"from_the_sites": -2.0, "from_the_lattice": 1.5}}, "relaxation_volume_at_the_reference_from_the_cell's_pressure_r2SCAN_ang3": 15.4, "clean_fault_r2SCAN": {"energy_mJ_per_m2": 34.0, "expansion_along_the_normal_ang": 0.012, "volume_for_each_site_ang3": 11.82}, "perfect_crystal_r2SCAN": {"space_group": "P6_3mc (186)", "unstrained_cell_to_which_the_indices_refer": {"a_ang": 3.236, "b_ang": 3.236, "c_ang": 5.212, "alpha": 90.0, "beta": 90.0, "gamma": 120.0}, "bulk_modulus_at_fixed_shape_and_sites_GPa": 150, "unstrained_gap_eV": 1.26}, "structures_r2SCAN": {"about": "The atoms are those nearest the guest, in Å from it, with z along the fault's normal.", "cell_ang": [[9.707, -5.604, 0.0], [0.0, 11.208, 0.0], [-1.618, 0.934, 23.465]], "at_a_height_of_0.99_ang": ["Se 0.000 0.000 0.000", "Zn 0.000 -2.192 0.793", "Zn 1.898 1.096 0.793", "Zn -1.898 1.096 0.792", "Zn 0.000 0.000 -2.352", "Zn 0.000 0.000 3.218", "O 1.679 -0.969 -2.679", "O -1.679 -0.969 -2.679", "O 0.000 1.938 -2.679", "O 1.677 2.892 0.048", "O 3.343 0.007 0.048", "O -1.666 -2.898 0.048", "O 1.666 -2.898 0.048", "O -3.343 0.007 0.048", "O -1.677 2.892 0.048", "O 1.672 0.966 2.744", "O -1.673 0.965 2.744", "O 0.000 -1.931 2.744"], "at_the_reference": ["Se 0.000 0.000 0.000", "Zn -1.897 1.095 0.798", "Zn 0.000 -2.190 0.798", "Zn 1.896 1.095 0.798", "Zn 0.000 0.000 -2.350", "Zn -0.001 0.000 3.219", "O 1.674 0.967 -2.694", "O 0.000 -1.934 -2.694", "O -1.675 0.967 -2.695", "O 1.685 2.884 0.037", "O 3.340 0.018 0.037", "O 1.655 -2.901 0.037", "O -1.685 2.884 0.037", "O -1.655 -2.902 0.037", "O -3.341 0.018 0.037", "O -1.672 0.965 2.744", "O 1.671 0.965 2.745", "O 0.000 -1.931 2.745"]}, "run_times": ["r²SCAN relaxation of the perfect crystal, in the DFT code (4 atoms): 13 s on 8 vCPUs (AMD EPYC).", "r²SCAN relaxation of a fault, with single points of it and of the perfect crystal, in the DFT code (18 atoms): 54 s on 16 vCPUs (AMD EPYC).", "a search of a guest's sites and forms on the learned potential PET-MAD (216 atoms): 130 s on 16 vCPUs (Intel Xeon).", "r²SCAN runs of the wide cell without a guest, in the DFT code, 2 runs (216 atoms): 24 to 176 s each on 16 vCPUs (AMD EPYC).", "r²SCAN relaxation and single point of a guest at one site, in the DFT code, 6 runs (216 atoms): 426 to 536 s each on 16 vCPUs (AMD EPYC, Intel Xeon).", "HSE06 single points on r²SCAN's structures, in the DFT code (216 atoms): 6,214 s on 32 vCPUs (Intel Xeon).", "PBEsol search for the perfect crystal's volume, in the DFT code (4 atoms): 4 s on 8 vCPUs (AMD EPYC).", "PBEsol single points on r²SCAN's structures, in the DFT code, 3 runs (216 atoms): 233 to 409 s each on 16 vCPUs (Intel Xeon 6975P-C, Intel Xeon Platinum 8375C)."]}